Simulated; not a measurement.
{"material": "P6₃/mmc CuScO₂(10-10) on P-3m1 HfS₂(0001)", "family": "junctions of semiconductors and insulators", "design": {"substrate": "HfS2", "film": "CuScO2", "fit": 1}, "method": "One abrupt interface between two stoichiometric slabs in vacuum, at 0 K, with the film strained to the substrate. Each crystal was relaxed beforehand in r²SCAN+rVV10 in VASP. The learned potential PET-MAD ranked its faces and endings, and with D3 chose the arrangement, and but for a ferromagnet set the film's thinning and inner displacements and each slab's far face, which DFT holds as they are. r²SCAN+rVV10 in our DFT code (PAW, 480 eV, dipole correction) relaxed up to 6 Å on each side of the interface, and the same atoms of each slab alone, for up to three pairs of endings. The values are those of the pair with the highest work of separation less what its two cuts cost in the potential. Band edges are those of the unstrained bulk crystals in HSE06, plus any spin–orbit shift from r²SCAN in VASP, lined up by the atoms' potentials in each slab's middle, and followed to the interface along any field there.", "check_against_measurements": {"summary": "The valence offsets were compared with published measurements on 103 pairs, whatever face was measured, and the conduction offsets on 40, many of them derived from measured gaps. They were 0.91 and 0.93 eV off (root mean square). Half of the valence offsets were within 0.38 eV, but 19 missed by over 1 eV, and the worst by 3.9 eV. Sorted afterwards, those with a face that is said to be made neutral by a partly filled plane, or with a warning of a field, did no better than predicting no change, and those with a gap of over 6 eV were about 1.2 eV off. The work and the dipole are unchecked. About a fifth of the library was added after this comparison: most of its magnets, ordered alloys and semimetals, every crystal of over 24 atoms, and those with Pr, Nd or a noble gas.", "properties": {"valence offset": {"bar": "missed, with a mean error in a change of 0.92 eV, against a bar of 0.35 and 1.76 for predicting no change", "least_change_taken_as_resolved": "0.95 eV"}, "conduction offset": {"bar": "missed, with a mean error in a change of 0.70 eV, against a bar of 0.35 and 1.42 for predicting no change", "least_change_taken_as_resolved": "0.95 eV"}}}, "warnings": ["Nothing tests whether the two crystals would react, or whether this interface could be grown. Other faces, endings or oxygen contents can give very different values."], "substrate": {"formula": "HfS2", "space_group": "P-3m1", "lattice_lengths_A": [3.63, 3.63, 5.885], "face": "(0001)", "cells_in_the_ending": 1, "outer_planes_before_relaxing": "S, Hf at 1.4 Å, S at 2.9 Å", "hse06_gap_eV": 1.85, "spin_orbit_coupling_included": true, "bare_ionisation_energy_eV": 6.81, "bare_electron_affinity_eV": 4.96}, "film": {"formula": "CuScO2", "space_group": "P6_3/mmc", "lattice_lengths_A": [3.212, 3.212, 11.378], "face": "(10-10)", "cells_in_the_ending": 1, "outer_planes_before_relaxing": "CuO₂, Sc₂ at 0.9 Å, CuO₂ at 1.9 Å, CuO₂ at 2.8 Å", "hse06_gap_eV": 3.65, "spin_orbit_coupling_included": true, "bare_ionisation_energy_eV": 6.08, "bare_electron_affinity_eV": 2.43}, "fit": "2 cells of CuScO₂(10-10) on 6 of HfS₂(0001), with [1-210] along [1-100], in 68.5 Å² and 184 atoms; the film is strained by −2.1% and −4.3% in the plane and +3.0% along its normal", "values": {"valence_offset_eV": 0.6, "conduction_offset_eV": 2.4, "work_of_separation_J_per_m2": 0.33, "shortest_distance_across_A": 2.92, "interface_dipole_eV": -0.13, "alignment": "staggered (type II), with the lower conduction edge in HfS₂ and the higher valence edge in CuScO₂"}, "standard_errors": {}, "definitions": {"valence_offset_eV": "The film's valence edge less the substrate's.", "conduction_offset_eV": "The film's conduction edge less the substrate's.", "work_of_separation_J_per_m2": "The energy to part the interface into two relaxed slabs, with the film still strained.", "shortest_distance_across_A": "The shortest distance between an atom of the substrate and one of the film.", "interface_dipole_eV": "How far joining raises the film's levels against the substrate's, from where a common vacuum level puts them."}, "search": ["the learned potential PET-MAD, with D3's dispersion, relaxed 32 placings, and has a work of separation of 0.46 J/m² for this one", "HfS₂ ends, before relaxing and in one cell of its face, in S, Hf at 1.4 Å, S at 2.9 Å", "CuScO₂ ends, before relaxing and in one cell of its face, in CuO₂, Sc₂ at 0.9 Å, CuO₂ at 1.9 Å, CuO₂ at 2.8 Å"], "other_endings": [], "bonding": "shortest distance across 2.92 Å (Cu–S, the film's atom first); contacts within 1.17 times their covalent radii and 0.7 Å of both atoms' shortest: none", "structure": {"cell_A": [[0.0, 6.287, 0.0], [-10.889, 0.0, 0.0], [0.0, 0.0, 56.0]], "symbols": "S Hf S S Hf S S Hf S S Hf S S Hf S S Hf S S Hf S S Hf S S Hf S S Hf S S Hf S S Hf S S Hf S S Hf S S Hf S S Hf S S Hf S S Hf S S Hf S S Hf S S Hf S S Hf S S Hf S S Hf S Cu O O Sc Sc Cu O O Cu O O Sc Sc Cu O O Cu O O Sc Sc Cu O O Cu O O Sc Sc Cu O O Cu O O Sc Sc Cu O O Cu O O Sc Sc Cu O O Cu O O Sc Sc Cu O O Cu O O Sc Sc Cu O O Cu O O Sc Sc Cu O O Cu O O Sc Sc Cu O O Cu O O Sc Sc Cu O O Cu O O Sc Sc Cu O O Cu O O Sc Sc Cu O O Cu O O Sc Sc Cu O O", "substrate_atoms": 72, "positions_from_the_learned_potential_A": [[-5.45, 1.04, 7.03], [-7.27, 6.27, 8.46], [-7.26, 2.09, 9.9], [-5.44, 1.05, 12.91], [-7.26, -0.0, 14.34], [-7.26, 2.1, 15.78], [-5.44, 1.05, 18.79], [-7.26, -0.0, 20.23], [-7.26, 2.1, 21.67], [-5.47, 1.02, 24.71], [-7.24, 6.27, 26.19], [-7.24, 2.09, 27.63], [-7.26, 4.18, 7.03], [-9.08, 3.13, 8.46], [-9.08, 5.23, 9.9], [-7.26, 4.19, 12.91], [-9.07, 3.14, 14.34], [-9.07, 5.24, 15.78], [-7.26, 4.19, 18.79], [-9.07, 3.14, 20.23], [-9.07, 5.24, 21.67], [-7.24, 4.19, 24.73], [-9.06, 3.12, 26.13], [-9.08, 5.21, 27.61], [-1.82, 1.04, 7.03], [-3.64, 6.27, 8.46], [-3.63, 2.09, 9.9], [-1.81, 1.05, 12.91], [-3.63, 6.29, 14.34], [-3.63, 2.1, 15.78], [-1.81, 1.05, 18.79], [-3.63, 6.29, 20.23], [-3.63, 2.1, 21.67], [-1.8, 0.99, 24.62], [-3.61, 6.27, 26.08], [-3.57, 2.08, 27.46], [-3.63, 4.18, 7.03], [-5.45, 3.13, 8.46], [-5.45, 5.23, 9.9], [-3.63, 4.19, 12.91], [-5.44, 3.14, 14.34], [-5.44, 5.24, 15.78], [-3.63, 4.19, 18.79], [-5.44, 3.14, 20.23], [-5.44, 5.24, 21.67], [-3.66, 4.18, 24.64], [-5.42, 3.12, 26.13], [-5.4, 5.22, 27.62], [-9.08, 1.04, 7.03], [-0.01, 6.27, 8.46], [-0.0, 2.09, 9.9], [-9.07, 1.05, 12.91], [0.0, 0.0, 14.34], [-0.0, 2.1, 15.78], [-9.07, 1.05, 18.79], [0.0, 0.0, 20.23], [-0.0, 2.1, 21.67], [-9.02, 1.02, 24.71], [-10.87, 6.26, 26.08], [-0.02, 2.08, 27.46], [-0.0, 4.18, 7.03], [-1.82, 3.13, 8.46], [-1.82, 5.23, 9.9], [-0.0, 4.19, 12.91], [-1.81, 3.14, 14.34], [-1.81, 5.24, 15.78], [-0.0, 4.19, 18.79], [-1.81, 3.14, 20.23], [-1.81, 5.24, 21.67], [-10.82, 4.18, 24.64], [-1.8, 3.12, 25.99], [-1.8, 5.2, 27.5], [-7.24, 0.51, 48.97], [-9.04, 0.51, 48.97], [-5.43, 0.5, 48.97], [-9.77, 5.22, 47.98], [-4.71, 5.22, 47.98], [-1.79, 0.51, 46.96], [-0.02, 0.51, 47.08], [-3.57, 0.5, 47.08], [-7.24, 5.22, 46.07], [-9.01, 5.22, 46.09], [-5.47, 5.22, 46.09], [-10.01, 0.51, 45.17], [-4.46, 0.5, 45.17], [-1.79, 5.22, 44.21], [-0.03, 5.22, 44.19], [-3.56, 5.22, 44.19], [-7.24, 0.52, 43.29], [-9.01, 0.51, 43.29], [-5.47, 0.5, 43.3], [-9.96, 5.22, 42.32], [-4.52, 5.22, 42.32], [-1.8, 0.51, 41.36], [-0.02, 0.5, 41.35], [-3.57, 0.5, 41.35], [-7.24, 5.23, 40.42], [-9.01, 5.22, 40.43], [-5.47, 5.22, 40.43], [-9.96, 0.51, 39.46], [-4.52, 0.5, 39.46], [-1.8, 2.09, 38.49], [-0.02, 2.07, 38.49], [-3.57, 2.08, 38.49], [-7.24, 0.52, 37.55], [-9.01, 0.51, 37.56], [-5.47, 0.5, 37.56], [-9.96, 5.22, 36.59], [-4.52, 5.22, 36.59], [-1.8, 0.51, 35.62], [-0.02, 0.5, 35.62], [-3.57, 0.5, 35.62], [-7.24, 5.22, 34.68], [-9.0, 5.22, 34.73], [-5.47, 5.22, 34.73], [-9.92, 0.5, 33.74], [-4.56, 0.5, 33.74], [-1.79, 2.07, 32.86], [-0.02, 2.08, 32.82], [-3.56, 2.08, 32.83], [-7.24, 0.54, 32.0], [-9.0, 0.52, 31.86], [-5.48, 0.52, 31.85], [-10.06, 5.22, 30.9], [-4.42, 5.22, 30.9], [-1.79, 0.48, 29.94], [-10.89, 0.5, 30.02], [-3.58, 0.5, 30.03], [-7.24, 3.65, 48.97], [-9.04, 3.65, 48.97], [-5.43, 3.65, 48.97], [-9.77, 2.08, 47.98], [-4.71, 2.07, 47.98], [-1.79, 3.65, 46.96], [-0.02, 3.65, 47.08], [-3.57, 3.64, 47.08], [-7.24, 2.08, 46.07], [-9.01, 2.08, 46.09], [-5.47, 2.07, 46.09], [-10.01, 3.65, 45.17], [-4.46, 3.65, 45.17], [-1.79, 2.08, 44.21], [-0.03, 2.08, 44.19], [-3.56, 2.07, 44.19], [-7.24, 3.66, 43.29], [-9.01, 3.65, 43.29], [-5.47, 3.64, 43.3], [-9.96, 2.08, 42.32], [-4.52, 2.07, 42.32], [-1.8, 3.66, 41.36], [-0.02, 3.65, 41.35], [-3.57, 3.65, 41.35], [-7.24, 2.09, 40.42], [-9.01, 2.08, 40.43], [-5.47, 2.07, 40.43], [-9.96, 3.65, 39.46], [-4.52, 3.65, 39.46], [-1.8, 5.23, 38.49], [-0.02, 5.22, 38.49], [-3.57, 5.22, 38.49], [-7.24, 3.66, 37.55], [-9.01, 3.65, 37.56], [-5.47, 3.64, 37.56], [-9.96, 2.08, 36.59], [-4.52, 2.07, 36.59], [-1.8, 3.66, 35.62], [-0.02, 3.65, 35.62], [-3.57, 3.65, 35.62], [-7.24, 2.07, 34.67], [-9.01, 2.08, 34.73], [-5.47, 2.08, 34.73], [-9.92, 3.65, 33.74], [-4.55, 3.65, 33.74], [-1.79, 5.23, 32.81], [-0.02, 5.22, 32.79], [-3.57, 5.22, 32.8], [-7.24, 3.62, 32.0], [-9.0, 3.64, 31.86], [-5.48, 3.64, 31.86], [-10.12, 2.08, 30.94], [-4.35, 2.08, 30.94], [-1.79, 3.69, 29.92], [-10.88, 3.66, 30.01], [-3.58, 3.66, 30.02]], "relaxed_positions_A": [[-5.45, 1.04, 7.03], [-7.27, 6.27, 8.46], [-7.26, 2.09, 9.9], [-5.44, 1.05, 12.91], [-7.26, 0.0, 14.34], [-7.26, 2.1, 15.78], [-5.44, 1.05, 18.79], [-7.26, 0.0, 20.23], [-7.26, 2.1, 21.67], [-5.46, 1.02, 24.66], [-7.24, 6.26, 26.13], [-7.24, 2.08, 27.57], [-7.26, 4.18, 7.03], [-9.08, 3.13, 8.46], [-9.08, 5.23, 9.9], [-7.26, 4.19, 12.91], [-9.07, 3.14, 14.34], [-9.07, 5.24, 15.78], [-7.26, 4.19, 18.79], [-9.07, 3.14, 20.23], [-9.07, 5.24, 21.67], [-7.24, 4.18, 24.67], [-9.07, 3.11, 26.09], [-9.08, 5.21, 27.56], [-1.82, 1.04, 7.03], [-3.64, 6.27, 8.46], [-3.63, 2.09, 9.9], [-1.81, 1.05, 12.91], [-3.63, 6.29, 14.34], [-3.63, 2.1, 15.78], [-1.81, 1.05, 18.79], [-3.63, 6.29, 20.23], [-3.63, 2.1, 21.67], [-1.8, 1.01, 24.6], [-3.61, 6.26, 26.06], [-3.59, 2.08, 27.45], [-3.63, 4.18, 7.03], [-5.45, 3.13, 8.46], [-5.45, 5.23, 9.9], [-3.63, 4.19, 12.91], [-5.44, 3.14, 14.34], [-5.44, 5.24, 15.78], [-3.63, 4.19, 18.79], [-5.44, 3.14, 20.23], [-5.44, 5.24, 21.67], [-3.65, 4.18, 24.61], [-5.42, 3.11, 26.09], [-5.41, 5.21, 27.56], [-9.08, 1.04, 7.03], [-0.01, 6.27, 8.46], [-0.0, 2.09, 9.9], [-9.07, 1.05, 12.91], [0.0, 0.0, 14.34], [0.0, 2.1, 15.78], [-9.07, 1.05, 18.79], [0.0, 0.0, 20.23], [0.0, 2.1, 21.67], [-9.03, 1.02, 24.66], [-10.88, 6.26, 26.06], [-0.01, 2.08, 27.45], [-0.0, 4.18, 7.03], [-1.82, 3.13, 8.46], [-1.82, 5.23, 9.9], [0.0, 4.19, 12.91], [-1.81, 3.14, 14.34], [-1.81, 5.24, 15.78], [0.0, 4.19, 18.79], [-1.81, 3.14, 20.23], [-1.81, 5.24, 21.67], [-10.84, 4.18, 24.61], [-1.8, 3.12, 26.0], [-1.8, 5.2, 27.49], [-7.23, 0.52, 49.01], [-9.04, 0.52, 49.01], [-5.43, 0.51, 49.02], [-9.77, 5.23, 48.03], [-4.7, 5.23, 48.03], [-1.79, 0.52, 47.0], [-0.02, 0.52, 47.13], [-3.56, 0.51, 47.13], [-7.24, 5.23, 46.11], [-9.01, 5.23, 46.13], [-5.46, 5.23, 46.13], [-10.01, 0.52, 45.22], [-4.46, 0.51, 45.22], [-1.79, 5.23, 44.26], [-0.03, 5.23, 44.23], [-3.56, 5.23, 44.23], [-7.24, 0.53, 43.33], [-9.01, 0.52, 43.34], [-5.46, 0.51, 43.34], [-9.96, 5.23, 42.37], [-4.51, 5.23, 42.37], [-1.79, 0.52, 41.4], [-0.02, 0.51, 41.4], [-3.57, 0.51, 41.4], [-7.24, 5.24, 40.47], [-9.01, 5.23, 40.47], [-5.46, 5.23, 40.47], [-9.96, 0.52, 39.5], [-4.51, 0.51, 39.5], [-1.79, 2.1, 38.54], [-0.02, 2.08, 38.53], [-3.57, 2.09, 38.53], [-7.24, 0.53, 37.6], [-9.01, 0.52, 37.61], [-5.46, 0.51, 37.61], [-9.96, 5.23, 36.64], [-4.51, 5.23, 36.64], [-1.79, 0.52, 35.67], [-0.02, 0.51, 35.66], [-3.57, 0.51, 35.66], [-7.24, 5.23, 34.71], [-9.0, 5.23, 34.76], [-5.47, 5.23, 34.76], [-9.91, 0.51, 33.78], [-4.56, 0.51, 33.78], [-1.79, 2.08, 32.89], [-0.03, 2.09, 32.86], [-3.56, 2.09, 32.87], [-7.24, 0.55, 32.01], [-9.0, 0.53, 31.88], [-5.47, 0.53, 31.88], [-10.07, 5.23, 30.96], [-4.4, 5.23, 30.96], [-1.79, 0.48, 30.03], [-10.88, 0.5, 30.03], [-3.59, 0.5, 30.03], [-7.23, 3.66, 49.01], [-9.04, 3.66, 49.01], [-5.43, 3.66, 49.02], [-9.77, 2.09, 48.03], [-4.7, 2.08, 48.03], [-1.79, 3.66, 47.0], [-0.02, 3.66, 47.13], [-3.56, 3.66, 47.13], [-7.24, 2.09, 46.11], [-9.01, 2.09, 46.13], [-5.46, 2.08, 46.13], [-10.01, 3.66, 45.22], [-4.46, 3.66, 45.22], [-1.79, 2.09, 44.26], [-0.03, 2.09, 44.23], [-3.56, 2.08, 44.23], [-7.24, 3.67, 43.33], [-9.01, 3.66, 43.34], [-5.46, 3.65, 43.34], [-9.96, 2.09, 42.37], [-4.51, 2.09, 42.37], [-1.79, 3.67, 41.4], [-0.02, 3.66, 41.4], [-3.57, 3.66, 41.4], [-7.24, 2.1, 40.47], [-9.01, 2.09, 40.47], [-5.46, 2.08, 40.47], [-9.96, 3.66, 39.5], [-4.51, 3.66, 39.5], [-1.79, 5.24, 38.54], [-0.02, 5.23, 38.53], [-3.57, 5.23, 38.53], [-7.24, 3.67, 37.6], [-9.01, 3.66, 37.61], [-5.46, 3.65, 37.61], [-9.96, 2.09, 36.64], [-4.51, 2.09, 36.64], [-1.79, 3.67, 35.67], [-0.02, 3.66, 35.66], [-3.57, 3.66, 35.66], [-7.24, 2.08, 34.7], [-9.0, 2.09, 34.76], [-5.47, 2.09, 34.76], [-9.91, 3.66, 33.78], [-4.56, 3.66, 33.78], [-1.79, 5.23, 32.83], [-0.02, 5.23, 32.84], [-3.57, 5.23, 32.84], [-7.24, 3.63, 32.01], [-9.0, 3.64, 31.89], [-5.47, 3.64, 31.88], [-10.14, 2.09, 30.98], [-4.33, 2.09, 30.98], [-1.79, 3.72, 30.0], [-10.88, 3.67, 30.03], [-3.59, 3.67, 30.03]], "largest_force_eV_per_A": 0.024}, "notes_on_the_results": {"warnings": ["In the slab of CuScO₂, the elements' potentials have shifted from the bulk's by amounts that differ by 0.47 eV, and their mean places its edges."]}, "run_times": ["structure search with the learned potential PET-MAD and D3 (184 atoms): 491 s on 16 vCPUs (AMD EPYC).", "r²SCAN+rVV10 potentials and edges of a bulk crystal in our DFT code, 2 runs (3 to 8 atoms): 4 to 5 s each on 16 vCPUs (AMD EPYC).", "HSE06 band edges of a bulk crystal in our DFT code, 2 runs (3 to 8 atoms): 6 to 8 s each on 16 vCPUs (AMD EPYC).", "r²SCAN+rVV10 relaxation of a slab in our DFT code, 3 runs (72 to 184 atoms): 32 to 812 s each on 16 vCPUs (AMD EPYC, Intel Xeon).", "r²SCAN+rVV10 single point of a slab in our DFT code, 3 runs (72 to 184 atoms): 24 to 498 s each on 16 vCPUs (AMD EPYC)."]}